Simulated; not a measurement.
{"subject": "Segregation of Mo to the Σ3 (111)[1-10] symmetric tilt boundary of Cu (fcc)", "series": ["Guests at the Σ3 (111)[1-10] symmetric tilt boundary of Cu (fcc), in which the guest changes", "Mo at the grain boundaries of Cu (fcc), in which the boundary changes", "Mo at the Σ3 (111)[1-10] symmetric tilt boundary of fcc metals, in which the host changes"], "method": "Plane-wave PAW r²SCAN, at a cutoff of 450 eV, with no spin–orbit coupling, zero-point energy or entropy. The periodic cell has 144 sites and one guest for every 0.66 nm² of the boundary, 8.8 Å from its images. Its size is fixed, and its second boundary, whose atoms are held, is 12.4 Å away. The learned potential PET-MAD proposed forms at the boundary from 15 starts. r²SCAN relaxed 2 of those forms, mostly the likeliest to be lowest. The perfect crystal, in a cell of 108 sites, was searched likewise. The starts had the guest both on sites and in holes, and an atom that it replaces goes to the perfect crystal. A guest beside a vacancy wasn't tried, and a large one may lie lower there. Relaxations ran to 0.015 eV/Å, looser than the program's default, on 6 k-points with a Gaussian smearing of 0.25 eV. Each energy is a single point on 35 k-points, at a smearing of 0.15 eV, with a search for lower electronic states, extrapolated to no smearing. In those the program solves a few k-points and interpolates to the rest, which isn't its default, and the search's trials take a coarser mesh. The other cells' meshes are about as dense. The other methods are such single points on r²SCAN's lowest structures, scaled to their own volume of Cu: PBEsol (360 eV, lengths × 0.9964) and RPBE (360 eV, lengths × 1.0269). Neighbours are an element's atoms up to 1.25 times as far as its nearest. A segregation energy is a form's energy less that of the guest's lowest form in the perfect crystal, so a negative one means that the boundary binds it. Whether the guest would dissolve or precipitate isn't tested.", "known_errors": "In our tests on 14 cases in metals, twice the area moved the lowest segregation energy by 0.04 eV on average (6% of the mean size, and at most 0.20 eV), and the change in the work of separation by 0.05 eV on average (5% of the mean size, and at most 0.39 eV). Harder searches on other potentials found a form over 0.05 eV lower, in the bulk or at the boundary, in none of 40 random cases, and on the faces in 1 of 40.", "lab_check": "This sort missed its lab check, of segregation energies in metals. Differences between guests' enthalpies in one metal were off by 0.43 eV, or 139% of their measured size. The median of three of our higher-energy boundaries stood for a polycrystal. Ours is the lowest site's energy at 0 K, while a measurement is made hot, and averages over many sites.", "clean_boundary": {"method": "r²SCAN", "crystal": "fcc", "sigma": 3, "disorientation_deg": 60.0, "energy_J_m2": 0.024, "excess_volume_A": -0.0, "work_of_separation_J_m2": 3.15, "roomiest_hole_radius_A": 1.79, "roomiest_hole_radius_in_the_bulk_A": 1.79, "repeat_in_coincidence_cells": 1, "found_by": "A search of 3,379 trials on interatomic potentials, ranked by the learned PET-MAD, varied the grains' slide, the boundary's number of atoms and its repeat, at the crystal's composition. r²SCAN relaxed the lowest candidates, and this is the lowest of those that ended soundly, or the simplest that ties with it."}, "in_the_perfect_crystal": [{"form": "in place of Cu", "r²SCAN": {"site_without_the_guest": {"neighbours": "12 Cu at a mean 2.53 Å", "Voronoi_volume_A3": 11.4}, "guest_to_neighbours_A": {"Cu": [2.57, 2.57, 2.57, 2.57, 2.57, 2.57, 2.57, 2.57, 2.57, 2.57, 2.57, 2.57]}, "guest_Voronoi_volume_A3": 12.0, "largest_move_of_the_host_A": 0.05, "guest_Bader_charge_e": 0.55, "guest_Hirshfeld_moment_muB": 0.0}, "PBEsol": {"guest_Hirshfeld_moment_muB": 0.0}, "RPBE": {"guest_Hirshfeld_moment_muB": 0.0}}], "at_the_boundary": [{"form": "in place of Cu, 2.1 Å from the plane", "such_places_per_nm2": 36.13, "r²SCAN": {"site_without_the_guest": {"neighbours": "12 Cu at a mean 2.53 Å", "Voronoi_volume_A3": 11.4}, "guest_to_neighbours_A": {"Cu": [2.57, 2.57, 2.57, 2.57, 2.57, 2.57, 2.57, 2.57, 2.58, 2.58, 2.58, 2.58]}, "guest_Voronoi_volume_A3": 12.0, "largest_move_of_the_host_A": 0.06, "guest_Bader_charge_e": 0.57, "guest_Hirshfeld_moment_muB": 0.0, "segregation_energy_eV": -0.02}, "PBEsol": {"guest_Hirshfeld_moment_muB": 0.0}, "RPBE": {"guest_Hirshfeld_moment_muB": 0.0}}, {"form": "in place of Cu, on the plane", "such_places_per_nm2": 18.06, "r²SCAN": {"site_without_the_guest": {"neighbours": "12 Cu at a mean 2.53 Å", "Voronoi_volume_A3": 11.4}, "guest_to_neighbours_A": {"Cu": [2.57, 2.57, 2.57, 2.57, 2.57, 2.57, 2.58, 2.58, 2.58, 2.58, 2.59, 2.59]}, "guest_Voronoi_volume_A3": 12.1, "largest_move_of_the_host_A": 0.08, "guest_Bader_charge_e": 0.57, "guest_Hirshfeld_moment_muB": 0.4, "segregation_energy_eV": 0.04}}], "lowest_form": {"segregation_energy_eV": {"r²SCAN": -0.02, "PBEsol": -0.02, "RPBE": -0.03}, "agreement": "In r²SCAN, PBEsol and RPBE the value is within 0.05 eV of zero."}, "cohesion": {"method": "The cell is parted at the weakest cut that was found for the clean boundary (others may be as weak) by 13 Å of vacuum, with a dipole correction, and relaxed. The change in the work of separation is the guest's energy on the faces less that in its lowest form at the boundary (Rice and Wang's measure), so a positive one strengthens it and a negative one embrittles it. This is ideal brittle parting, with no plasticity, and it matters only as far as the guest gathers there. r²SCAN relaxed 2 of the potential's forms on the faces.", "lab_check": "This sort passed its lab check, of the sign of a guest's effect on cohesion in metals. Most of those measurements are loose, and the size of the change is unchecked.", "with_the_guest_in_its_lowest_form_on_or_just_under_either_face": {"form": "in place of Cu, 1.9 Å beneath the outermost plane of a face", "r²SCAN": {"site_without_the_guest": {"neighbours": "12 Cu at a mean 2.52 Å", "Voronoi_volume_A3": 11.3}, "guest_to_neighbours_A": {"Cu": [2.53, 2.53, 2.53, 2.57, 2.57, 2.57, 2.57, 2.57, 2.57, 2.63, 2.63, 2.63]}, "guest_Voronoi_volume_A3": 12.1, "largest_move_of_the_host_A": 0.14, "guest_Bader_charge_e": 0.59, "guest_Hirshfeld_moment_muB": 0.0, "change_in_work_function_eV": -0.02, "segregation_energy_eV": 0.01}, "PBEsol": {"guest_Hirshfeld_moment_muB": 0.0}, "RPBE": {"guest_Hirshfeld_moment_muB": 0.0}, "change_in_work_of_separation_eV_per_guest": {"r²SCAN": 0.03, "PBEsol": 0.03, "RPBE": 0.04}, "at_this_coverage": {"r²SCAN": {"J_m2": 0.01, "percent_of_the_clean_work": 0.2}}, "agreement": "In r²SCAN, PBEsol and RPBE the value is within 0.05 eV of zero."}, "with_the_guest_left_where_that_cut_finds_it": "the same form"}, "structure": {"about": "The lowest form at the boundary, relaxed in r²SCAN, in Å, from the guest outwards. The boundary is normal to z.", "cell": [[7.585, -4.379, 0.0], [7.585, 4.379, 0.0], [0.0, 0.0, 24.772]], "atoms": "Mo 0.00 0.00 0.00; Cu -2.57 0.00 0.00; Cu -1.28 2.22 0.00; Cu 2.57 0.00 0.00; Cu 1.28 -2.22 0.00; Cu -1.28 -2.22 0.00; Cu 1.28 2.22 0.00; Cu 1.28 -0.74 2.10; Cu -1.28 0.74 -2.11; Cu -1.29 -0.74 2.10; Cu 0.00 1.49 2.10; Cu 0.00 -1.49 -2.11; Cu 1.29 0.74 -2.11; Cu -2.52 -1.46 -2.07; Cu 0.00 2.91 -2.07; Cu 0.00 -2.91 2.07; Cu 2.52 1.46 2.07; Cu 2.53 -1.46 -2.07; Cu -2.53 1.46 2.07; Cu 0.00 0.00 4.15; Cu 3.79 -2.19 0.00; Cu -3.79 -2.19 0.00; Cu 0.00 4.38 0.00; Cu 3.80 -0.73 2.07; Cu -3.80 0.73 -2.07; Cu -1.26 -0.73 -4.15; Cu 0.01 1.46 -4.15; Cu -3.81 -0.73 2.07; Cu 3.81 0.73 -2.07; Cu 1.27 -0.73 -4.15; Cu -1.26 -2.20 4.15; Cu 1.27 2.19 4.15; Cu 1.27 -2.20 4.15; Cu 2.54 0.00 4.15; Cu -1.27 2.19 4.15; Cu -2.53 0.00 4.15; Cu 5.06 0.00 0.00; Cu -5.06 0.00 0.00; Cu -2.54 1.46 -4.15; Cu 0.01 -2.94 -4.15; Cu 2.55 1.46 -4.15; Cu -5.04 -1.46 -2.07; Cu 5.04 1.46 2.07; Cu 5.05 -1.46 -2.07; Cu -3.78 -0.73 -4.13; Cu -1.26 3.64 -4.13; Cu -5.05 1.46 2.07; Cu -2.52 -2.92 -4.13; Cu 1.27 3.64 -4.13; Cu 3.80 -0.73 -4.13; Cu -3.79 -2.19 4.13; Cu 0.00 4.38 4.13; Cu 3.79 -2.19 4.13; Cu 0.01 -0.01 -6.21; Cu -1.26 0.73 6.21; Cu 0.01 -1.46 6.20; Cu 1.27 0.73 6.20; Cu -5.06 0.00 4.14; Cu 5.06 0.00 4.14; Cu 6.32 -0.72 2.07; Cu -6.32 0.72 -2.07; Cu -5.05 1.46 -4.13; Cu -2.52 0.00 -6.20; Cu -1.25 2.18 -6.20; Cu -6.32 -0.72 2.07; Cu 6.32 0.72 -2.07; Cu -1.25 -2.20 -6.20; Cu 1.28 2.18 -6.20; Cu 1.28 -2.20 -6.20; Cu 2.54 -0.01 -6.20; Cu -2.52 -1.46 6.21; Cu 0.01 2.91 6.21; Cu 2.53 -1.46 6.20; Cu -2.53 2.92 6.20; Cu -3.79 0.73 6.20; Cu 3.80 0.73 6.20; Cu -3.78 -2.19 -6.21; Cu 0.01 4.37 -6.21; Cu -3.79 2.19 -6.20; Cu -5.05 -0.01 -6.20; Cu 5.07 -0.01 -6.20; Cu -5.05 -1.46 6.20; Cu -1.25 0.72 -8.26; Cu 0.02 -1.47 -8.26; Cu 1.28 0.72 -8.26; Cu -1.26 -0.73 8.26; Cu 0.01 1.46 8.26; Cu 1.27 -0.73 8.26; Cu -2.51 -1.47 -8.26; Cu 0.02 2.91 -8.26; Cu -2.52 1.46 8.26; Cu 0.01 -2.93 8.26; Cu 2.54 1.46 8.26; Cu 2.54 -1.47 -8.26; Cu -6.32 0.72 6.20; Cu 6.33 0.72 6.20; Cu -3.78 0.72 -8.26; Cu -2.51 2.91 -8.26; Cu -3.78 -0.73 8.27; Cu -1.26 3.64 8.27; Cu -2.52 -2.92 8.26; Cu 1.27 3.64 8.26; Cu 3.81 0.72 -8.26; Cu 3.80 -0.73 8.26; Cu -5.04 -1.47 -8.26; Cu -5.05 1.46 8.26; Cu 0.01 -0.01 10.32; Cu -6.31 0.72 -8.26; Cu 0.02 1.45 -10.32; Cu -1.24 -0.74 -10.32; Cu 1.29 -0.74 -10.32; Cu 6.34 0.72 -8.26; Cu -2.52 -0.01 10.32; Cu -1.25 2.18 10.32; Cu -1.25 -2.20 10.32; Cu 1.28 2.18 10.32; Cu 1.27 -2.20 10.32; Cu 2.54 -0.01 10.32; Cu -2.51 1.45 -10.32; Cu 0.02 -2.93 -10.32; Cu 2.55 1.45 -10.32; Cu -3.77 -0.74 -10.32; Cu -1.24 3.64 -10.32; Cu -2.51 -2.93 -10.32; Cu 3.81 -0.74 -10.32; Cu -3.78 2.18 10.32; Cu -3.78 -2.20 10.32; Cu 0.01 4.37 10.32; Cu -5.05 -0.01 10.32; Cu 5.07 -0.01 10.32; Cu -5.04 1.45 -10.32; Cu -6.30 -0.74 -10.32; Cu -1.25 0.72 12.38; Cu 0.02 -1.47 12.38; Cu 1.28 0.72 12.38; Cu -2.51 -1.47 12.38; Cu 0.02 2.91 12.38; Cu 2.54 -1.47 12.38; Cu -3.78 0.72 12.38; Cu -2.51 2.91 12.38; Cu -1.25 -3.66 12.38; Cu 3.81 0.72 12.38; Cu -5.04 -1.47 12.38; Cu -6.30 0.72 12.38"}, "run_times": ["relaxations with the learned potential PET-MAD, which propose the guest's sites, 3 runs (108 to 144 atoms): 74 to 159 s each on 16 vCPUs (AMD EPYC, Intel Xeon).", "r²SCAN relaxation, 6 runs (108 to 144 atoms): 95 to 525 s each on 8 vCPUs (AMD EPYC, Intel Xeon).", "r²SCAN single point, with a search for lower electronic states, in the DFT code, 3 runs (108 to 144 atoms): 354 to 921 s each on 16 vCPUs (AMD EPYC).", "r²SCAN single point, with a search for lower electronic states, in the DFT code (108 atoms): 66 s on one H100.", "PBEsol stresses of the perfect crystal, for its lattice, in the DFT code (1 atoms): 4 s on 16 vCPUs (AMD EPYC).", "PBEsol single point, with a search for lower electronic states, in the DFT code, 2 runs (108 atoms): 319 to 643 s each on 8 vCPUs (AMD EPYC).", "RPBE stresses of the perfect crystal, for its lattice, in the DFT code (1 atoms): 5 s on 16 vCPUs (AMD EPYC).", "RPBE single point, with a search for lower electronic states, in the DFT code, 2 runs (108 atoms): 466 to 953 s each on 8 vCPUs (AMD EPYC).", "r²SCAN relaxation (144 atoms): 17 s on one H100.", "r²SCAN relaxation, 4 runs (144 atoms): 14 to 26 s each on one H200.", "r²SCAN single point, with a search for lower electronic states, in the DFT code, 3 runs (144 atoms): 58 to 125 s each on one H200.", "PBEsol single point, with a search for lower electronic states, in the DFT code, 2 runs (144 atoms): 25 to 35 s each on one H200.", "PBEsol single point, with a search for lower electronic states, in the DFT code (144 atoms): 351 s on 16 vCPUs (AMD EPYC).", "RPBE single point, with a search for lower electronic states, in the DFT code, 2 runs (144 atoms): 27 to 42 s each on one H200.", "RPBE single point, with a search for lower electronic states, in the DFT code (144 atoms): 362 s on 16 vCPUs (AMD EPYC).", "r²SCAN relaxation (144 atoms): 144 s on 16 vCPUs (AMD EPYC).", "PBEsol single point, with a search for lower electronic states, in the DFT code (144 atoms): 37 s on one H100.", "RPBE single point, with a search for lower electronic states, in the DFT code (144 atoms): 46 s on one H100."]}